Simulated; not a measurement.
{"reaction": "WF6 + SiH4 → W(SiH3)F5 + HF", "what": "Silylation in the gas: the SiH3 of SiH4 takes the place of F on W, and that leaves with its H.", "about": "One reaction of two uncharged molecules in the gas. The first is a precursor for atomic layer or chemical vapour deposition, a fragment of one or the product of its earlier exchanges, and the other a co-reactant, etchant, by-product or radical that it may meet. Such reactions run where doses overlap, and are only analogues of those on a surface. The reaction was listed by rule, so the same pair may react faster in another way, and its molecules may never have been made. Each is taken as a monomer, though some, such as BH3 and many of Al's, dimerise. Formulas show which atoms are joined, and no multiple bonds.", "method": {"program": "PySCF 2.15.1, in Gaussian basis sets with density fitting. Elements beyond Kr have scalar-relativistic core potentials, and lighter ones no relativity.", "search": "The learned potential OrbMol-v2 searched each molecule's shapes, conformers and spins. It sought the path from random guesses with the bonds half made, and by drawing the free molecules together, and followed each saddle down on both sides. Isomers of one complex are taken to interconvert freely.", "structures": "The lowest few forms of each molecule and the lowest path's saddles were relaxed in ωB97X-D3(BJ), in def2-TZVP with def2-SVP on C and H. So were that path's intermediates, and the reactants' complex and the deepest one where the potential binds them by over 34 kJ/mol, in one whole spin. That functional also gave the harmonic vibrations (by finite differences), the dipoles, the Mayer bond orders and the Hirshfeld charges, whose free atoms are spherical, spin-restricted Hartree–Fock ones.", "energies": "Single points on those structures in def2-TZVPD, with no counterpoise correction. ωB97M-V is the main method, and each molecule has the spin that is lowest in it. Open shells are unrestricted, and so is a singlet saddle, pair's complex or molecule with a partly filled d shell, where ωB97X-D3(BJ) finds that lower. Those states were tested for stability only in that functional, from which the others start. The d⁰ molecules of Cr, Ru and Os were tested too, unless a doubt says otherwise, but are taken as open shells only where all four functionals prefer that by 8 kJ/mol or more, since exact exchange favours it. Other singlet molecules are restricted and untested. r²SCAN has no exact exchange, and usually puts barriers too low. Spin–orbit coupling is left out, but for the levels of free O, OH and halogen atoms, which are from separate first-order PBE0 runs in our DFT code.", "CCSD(T)": "On restricted Hartree–Fock orbitals with a frozen core, in def2-TZVPP, plus MP2's change on going to def2-QZVPP. It isn't extrapolated to a complete basis. Transition metals' outer s and p shells, and the d shells of Ga to Br and In to I, are correlated in these valence bases with no counterpoise correction, which overbinds their saddles and complexes (by up to 26 kJ/mol, or 39%, in a few tests in MP2).", "thermal_terms": "Ideal gases at 1 bar, of rigid rotors with unscaled harmonic vibrations, each in one conformer. The entropy of modes under about 100 cm⁻¹ is damped by Grimme's formula. All the methods share these terms.", "rates": "Transition-state theory from the free reactants over each saddle, with Eckart's tunnelling. That is in series with their meeting, as hard spheres 5 Å across, and with the products' parting, by detailed balance with such a meeting (or for a single product, with its falling apart at kT/h). They're forward rates, in the limit of high pressure, with any complex in a steady state. An error of 10 kJ/mol changes one eightfold at 300 °C. The shared entropies' error can be tenfold too, and isn't in the spread."}, "known_errors": ["Against measurements on small molecules, ωB97M-V missed three of our five marks. Its reaction enthalpies are off by 7 kJ/mol on average (8%) in 27 cases with no transition metal, which passed, and by 20 (24%) in 14 with one, which missed. Its 16 rates of abstraction are off threefold on average, which passed. Its 12 other rates are off twentyfold, and their changes between like cases by 106%, which missed. The worst are its only two of transition metals: Ti(NMe2)4 with NH3 is ten million times too slow, for no known reason, and Fe(CO)4 with H2, which changes spin, 20,000 times too fast. Its 20 activation energies are off by 7 kJ/mol (42%), which missed. In that order CCSD(T), which lacks that Ti case, is off by 6%, 16%, elevenfold, eightfold and 21%. Four more cases have no calculated rate. Nearly all the rates are of silanes and germanes, and none is of Mo, W, Ru, Rh or Ir, nor of an exchange between centres, a silylation, an addition to an oxo or a transfer of O.", "In 47 random cases with a rate, most of them small, a separate search from other random starts gave one over ten times higher in 1 (2%), by 300,000 times, and over ten times lower in 2.", "DFT refines only the potential's lowest saddle for a stage, unless that fails. "], "molecules": {"WF6": {"spin": "singlet", "reacting_bonds": ["W–F 1.84 Å, order 1.09"], "charges_e": ["W +0.99"], "dipole_D": 0.0, "symmetry_number": 24}, "SiH4": {"spin": "singlet", "reacting_bonds": ["H–Si 1.48 Å, order 0.96"], "dipole_D": 0.0, "symmetry_number": 12}, "W(SiH3)F5": {"spin": "singlet", "reacting_bonds": ["W–Si 2.56 Å, order 0.96"], "charges_e": ["W +0.82"], "dipole_D": 1.51, "symmetry_number": 1}, "HF": {"spin": "singlet", "reacting_bonds": ["H–F 0.93 Å, order 0.97"], "dipole_D": 1.9, "symmetry_number": 1}}, "reaction_enthalpy_at_298_K_kJ_mol": {"ωB97M-V": 160.3, "PW6B95-D3(BJ)": 155.9, "PBE0-D3(BJ)": 153.3, "r²SCAN-D4": 179.7, "CCSD(T)": 155.7, "range": "26.4 kJ/mol, 16% of their mean size", "signs": "agree"}, "of_which_zero_point_kJ_mol": 1.4, "reaction_entropy_at_298_K_J_mol_K": 35.5, "ωB97M-V_reaction_free_energy_at_1_bar_kJ_mol": {"100 °C": 147.4, "200 °C": 144.3, "300 °C": 140.9, "400 °C": 137.6}, "paths": [{"whole_spin": "singlet", "tries": 192, "path": "The lowest found. A lower one may exist.", "stages": [{"saddle_between": "the reactants' complex and the products' complex, by descents in DFT", "imaginary_mode_cm-1": "921i", "enthalpy_over_the_free_reactants_at_298_K_kJ_mol": {"ωB97M-V": 219.9, "PW6B95-D3(BJ)": 209.9, "PBE0-D3(BJ)": 202.8, "r²SCAN-D4": 205.5, "CCSD(T)": 217.9, "range": "17.1 kJ/mol, 8% of their mean size", "signs": "agree"}, "of_which_zero_point_kJ_mol": 1.3, "entropy_at_298_K_J_mol_K": -126.1, "parting": ["W–F 2.14 Å, order 0.52", "H–Si 1.81 Å, order 0.31"], "forming": ["W–Si 2.79 Å, order 0.65", "H–F 1.14 Å, order 0.46"], "other_bonds_between_the_two": ["W–H 2.01 Å, order 0.18"], "charge_on_the_first_reactants_atoms_e": -0.14, "structure_Å": "W 0.00 0.00 0.00; F 1.64 0.84 -0.02; F -0.90 1.17 -1.08; F -0.26 1.06 1.49; F -1.97 -0.41 0.74; F 0.91 -0.75 -1.51; F 0.44 -1.45 1.03; Si -1.17 -1.92 -1.65; H -1.15 -1.23 -2.95; H -2.56 -2.41 -1.39; H -1.72 -1.02 -0.18; H -0.23 -3.05 -1.49"}]}], "rates": {"°C": [100, 200, 300, 400], "log10_rate_constant_cm3_per_molecule_and_s": {"ωB97M-V": [-43.6, -37.0, -32.7, -29.6], "PW6B95-D3(BJ)": [-42.2, -35.9, -31.7, -28.8], "PBE0-D3(BJ)": [-41.2, -35.1, -31.1, -28.2], "r²SCAN-D4": [-41.6, -35.4, -31.3, -28.5], "CCSD(T)": [-43.3, -36.8, -32.5, -29.4], "range": [2.4, 1.9, 1.6, 1.4]}, "ωB97M-V_log10_chance_per_collision": [-34.2, -27.7, -23.4, -20.3], "ωB97M-V_limited_at_300_°C_by": "a saddle", "ωB97M-V_tunnelling_factor_at_the_highest_saddle": [1.8, 1.4, 1.3, 1.2]}, "run_times": ["search over shapes, conformers and spins, with the learned potential OrbMol-v2, 4 runs (2 to 10 atoms): 12 to 26 s each on 4 vCPUs (AMD EPYC, Intel Xeon).", "ωB97X-D3(BJ) relaxations and vibrations, and single points in four functionals, in PySCF, 2 runs (7 to 10 atoms): 278 to 481 s each on 8 vCPUs (AMD EPYC).", "ωB97X-D3(BJ) relaxations and vibrations, and single points in four functionals, in PySCF, 2 runs (2 to 5 atoms): 10 to 24 s each on 4 vCPUs (AMD EPYC).", "search for a reaction's path, with the learned potential OrbMol-v2, 2 runs (12 atoms): 291 to 306 s each on 16 vCPUs (AMD EPYC, Intel Xeon).", "ωB97X-D3(BJ) saddle search and vibrations, and single points in four functionals, in PySCF (12 atoms): 1,917 s on 8 vCPUs (AMD EPYC).", "CCSD(T) in a triple-zeta basis, and MP2 in that and a quadruple-zeta one, in PySCF, 3 runs (7 to 12 atoms): 630 to 2,253 s each on 16 vCPUs (AMD EPYC).", "CCSD(T) in a triple-zeta basis, and MP2 in that and a quadruple-zeta one, in PySCF, 2 runs (2 to 5 atoms): 4 to 38 s each on 4 vCPUs (AMD EPYC)."]}